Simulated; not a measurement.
{"formula": "Al4As2O9", "space_group": "Pbam", "property": "Bader charges", "method": {"name": "r²SCAN, with Bader's analysis of the density", "program": "our DFT code", "known_error": "In our tests on over 100 crystals, our DFT code's and VASP's mean charges of an element differed by 0.01 e in the median, and by about 0.3 e at most, in perchlorates, where our DFT code's match a calculation with all the electrons."}, "notes": ["Sites are numbered by element in the order of the structure's list, and are given only where an element's atoms differ by 0.05 e or more.", "A Bader charge is not an oxidation state: in a salt it's usually smaller, and in an alloy it also counts how the atoms share the space.", "Our own script averages the atoms' charges, and gives any maximum of the density on a bond between two like atoms of a non-metal or metalloid to those atoms.", "The remaining notes are on the crystal's structure and ground state.", "The gap in r²SCAN is typically 20 to 30% too narrow, by our tests."], "values": {"mean_charges_e": {"Al": 2.59, "As": 1.84, "O": -1.56}, "charges_of_unlike_sites_e": {"O1": -1.69, "O2": -1.71, "O3": -1.48, "O4": -1.49}, "mean_basin_volumes_Å3": {"Al": 3.4, "As": 15.3, "O": 13.9}}, "structure": {"cell": {"a": 7.679, "b": 7.884, "c": 5.58}, "sites": [["Al", "4e", 0, 0, 0.2423], ["Al", "4g", 0.1519, 0.3413, 0], ["As", "4h", 0.1951, 0.6901, 0.5], ["O", "2c", 0, 0.5, 0], ["O", "4g", 0.1286, 0.9046, 0], ["O", "4h", 0.1385, 0.9143, 0.5], ["O", "8i", 0.1438, 0.2037, 0.2607]], "relaxed_in": "r²SCAN", "starting_structure": "a guess, made by putting other elements into another crystal's structure, and relaxing or resizing it with learned potentials"}, "ground_state": {"method": "r²SCAN", "program": "our DFT code", "energy_above_hull_meV_per_atom": 0, "magnetic_order": "none"}, "run_times": {"this_property": ["Our DFT code, r²SCAN single point with Bader charges (30 atoms, 120 k-points): 12 s on 16 vCPUs (AMD EPYC)."]}}